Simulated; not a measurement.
{"material": "R-3m PdCoO₂(01-12) on R-3 ScCl₃(0001)", "family": "metals on semiconductors and insulators", "design": {"substrate": "ScCl3", "film": "PdCoO2", "fit": 1}, "method": "One abrupt interface between two stoichiometric slabs in vacuum, at 0 K, with the film strained to the substrate. Indices are on the axes of each space group's standard setting. Each crystal was relaxed beforehand in r²SCAN+rVV10 in VASP. The learned potential PET-MAD ranked its faces and endings, and with D3 chose the arrangement, and but for magnetic metals and some other magnets set the film's thinning and inner displacements and each slab's far face, which DFT holds as they are. r²SCAN+rVV10 in our DFT code (PAW, 480 eV, dipole correction) relaxed up to 6 Å on each side of the interface, and the same atoms of each slab alone, for up to three pairs of endings. The values are those of the pair with the highest work of separation less the cost of its two cuts, which is the potential's less what the bare slabs gain in DFT. Band edges are those of the unstrained bulk crystals in HSE06, plus any spin–orbit shift from r²SCAN in VASP, lined up by the atoms' potentials in each slab's middle, and followed to the interface along any field there.", "check_against_measurements": {"summary": "The barriers were compared with published measurements on 249 pairs, whatever face was measured and with a pair's two barriers related by its measured gap, and were 0.45 eV off for electrons and 0.53 for holes (root mean square), with the largest misses on wide gaps. Their differences between two substrates under one metal beat predicting none, though for electrons only narrowly without the gaps of over 5 eV, but those between two metals on one substrate didn't: they were 0.44 eV off against 0.38, though 70% of those measured at 0.2 eV or more had the right sign. The works were compared with those of 62 pairs, mostly from liquid drops on ceramics or glass and then raised by 28% (the median by which the solid metals' calculated surface energies exceed their liquids' measured surface tensions), and were 0.76 J/m² too high on average, most of all on nitrides, SiC and diamond, and their differences were worse than predicting none (1.04 against 0.54 J/m²). The dipole is unchecked. Where two metals' barriers were calculated to differ by 0.65 eV or more, the measured difference was typically a third of that, so a ranking of metals is the calculation's, and may not hold in real contacts. The 25 electron barriers that were calculated at 0.6 eV or less, with 1.5 eV or more for holes, were 0.5 eV too low on average. About a fifth of the library was added after this comparison: most of its magnets, ordered alloys and semimetals, every crystal of over 24 atoms, and those with Pr, Nd or a noble gas. Eleven electron barriers with those metals, seven of them Cr's, were then 0.77 eV off, or 0.43 without Cr on BN, which was 2.2 eV too low. Three more were stopped unfinished.", "properties": {"electron barrier": {"bar": "missed, with an error in a change of substrate of 0.63 eV, against a bar of 0.40 and 1.31 for predicting no change", "least_change_taken_as_resolved": "0.65 eV"}, "hole barrier": {"bar": "missed, with an error in a change of substrate of 0.80 eV, against a bar of 0.40 and 1.71 for predicting no change", "least_change_taken_as_resolved": "0.8 eV"}}, "failed": {"a barrier's change between two metals on one substrate": "an error of 0.44 eV, against a bar of 0.40 and 0.38 for predicting no change", "work of separation": "an error in a change of 1.04 J/m², against a bar of 0.45 and 0.54 for predicting no change"}}, "warnings": ["Nothing tests how far the two crystals would react in time, or whether this interface could be grown. Other faces, endings or oxygen contents can give very different values."], "caution": "Some of these results are doubtful; see the notes after them.", "substrate": {"formula": "ScCl3", "space_group": "R-3", "lattice_lengths_A": [6.348, 6.348, 17.608], "face": "(0001)", "cells_in_the_ending": 1, "outer_planes_before_relaxing": "Cl₃, Sc₂ at 1.4 Å, Cl₃ at 2.8 Å", "on_the_relaxed_bare_face": "each element's outermost atom lies at a depth of 0.0 Å for Cl and 1.4 Å for Sc", "hse06_gap_eV": 5.15, "r2scan_rvv10_gap_without_spin_orbit_coupling_eV": 4.08, "spin_orbit_coupling_included": false, "bare_ionisation_energy_eV": 8.86, "bare_electron_affinity_eV": 3.7}, "film": {"formula": "PdCoO2", "space_group": "R-3m", "lattice_lengths_A": [2.817, 2.817, 17.74], "face": "(01-12)", "cells_in_the_ending": 1, "outer_planes_before_relaxing": "O, PdCo at 0.5 Å, O at 1.1 Å, O at 2.4 Å", "on_the_relaxed_bare_face": "each element's outermost atom lies at a depth of 0.0 Å for O, 0.5 Å for Co and 0.5 Å for Pd", "note": "The lattice lengths are the unstrained crystal's, and the bare levels the strained film's.", "bare_work_function_eV": 4.98}, "fit": "4 cells of PdCoO₂(01-12) on 2 of ScCl₃(0001), with [01-1-1] along [1-210], in 69.8 Å² and 144 atoms; the film is strained by +3.5% and −2.4% in the plane and −0.4% along its normal", "values": {"electron_barrier_eV": 0.94, "hole_barrier_eV": 4.21, "work_of_separation_J_per_m2": 0.36, "shortest_distance_across_A": 2.91, "interface_dipole_eV": 0.34}, "standard_errors": {}, "definitions": {"electron_barrier_eV": "The substrate's conduction edge less the Fermi level.", "hole_barrier_eV": "The Fermi level less the substrate's valence edge.", "work_of_separation_J_per_m2": "The energy to part the interface into two relaxed slabs, with the film still strained.", "shortest_distance_across_A": "The shortest distance between an atom of the substrate and one of the film.", "interface_dipole_eV": "How far joining raises the film's levels against the substrate's, from where a common vacuum level puts them."}, "search": ["the learned potential PET-MAD, with D3's dispersion, relaxed 32 placings, and has a work of separation of 0.37 J/m² for this one", "ScCl₃ ends, before relaxing and in one cell of its face, in Cl₃, Sc₂ at 1.4 Å, Cl₃ at 2.8 Å", "PdCoO₂ ends, before relaxing and in one cell of its face, in O, PdCo at 0.5 Å, O at 1.1 Å, O at 2.4 Å"], "other_endings": [], "bonding": "shortest distance across 2.91 Å (Co–Cl, the film's atom first); contacts within 1.17 times their covalent radii and 0.7 Å of both atoms' shortest: none", "structure": {"cell_A": [[6.348, 0.0, 0.0], [0.0, 10.995, 0.0], [0.0, 0.0, 46.08]], "symbols": "Cl Cl Cl Sc Sc Cl Cl Cl Cl Cl Cl Sc Sc Cl Cl Cl Cl Cl Cl Sc Sc Cl Cl Cl Cl Cl Cl Sc Sc Cl Cl Cl Cl Cl Cl Sc Sc Cl Cl Cl Cl Cl Cl Sc Sc Cl Cl Cl Cl Cl Cl Sc Sc Cl Cl Cl Cl Cl Cl Sc Sc Cl Cl Cl O Co Pd O O Co Pd O O Co Pd O O Co Pd O O Co Pd O O Co Pd O O Co Pd O O Co Pd O O Co Pd O O Co Pd O O Co Pd O O Co Pd O O Co Pd O O Co Pd O O Co Pd O O Co Pd O O Co Pd O O Co Pd O O Co Pd O O Co Pd O", "substrate_atoms": 64, "positions_from_the_learned_potential_A": [[4.08, 3.67, 6.53], [4.31, 0.13, 6.53], [1.13, 1.7, 6.53], [3.17, 1.83, 7.95], [6.34, 0.0, 7.95], [2.26, 3.66, 9.36], [5.21, 1.71, 9.36], [2.04, 0.13, 9.36], [0.92, 1.83, 12.43], [4.3, 3.78, 12.43], [1.13, 5.38, 12.43], [3.17, 5.5, 13.85], [6.35, 3.67, 13.85], [5.43, 1.83, 15.26], [5.22, 5.38, 15.26], [2.05, 3.79, 15.26], [4.09, 0.0, 18.3], [1.13, 1.95, 18.3], [4.3, 3.54, 18.3], [6.35, 3.67, 19.71], [3.17, 1.83, 19.72], [5.43, 5.5, 21.13], [2.05, 3.55, 21.13], [5.22, 1.95, 21.13], [4.07, 3.66, 24.11], [4.31, 0.1, 24.15], [1.08, 1.69, 24.17], [3.16, 1.83, 25.49], [6.32, 10.99, 25.61], [2.28, 3.65, 26.98], [5.16, 1.72, 26.97], [2.08, 0.18, 27.0], [0.91, 9.16, 6.53], [1.13, 5.63, 6.53], [4.31, 7.2, 6.53], [6.34, 7.33, 7.95], [3.17, 5.5, 7.95], [5.43, 9.16, 9.36], [2.04, 7.21, 9.36], [5.22, 5.63, 9.36], [4.09, 7.33, 12.43], [1.13, 9.28, 12.43], [4.3, 10.88, 12.43], [-0.0, 11.0, 13.85], [3.17, 9.16, 13.85], [2.25, 7.33, 15.26], [2.05, 10.88, 15.26], [5.22, 9.28, 15.26], [0.92, 5.5, 18.3], [4.3, 7.45, 18.3], [1.13, 9.04, 18.3], [3.17, 9.16, 19.71], [6.35, 7.33, 19.72], [2.25, 10.99, 21.13], [5.22, 9.04, 21.13], [2.05, 7.45, 21.13], [0.95, 9.15, 24.26], [1.08, 5.61, 24.18], [4.3, 7.21, 24.15], [6.32, 7.32, 25.61], [3.16, 5.48, 25.5], [5.28, 9.15, 26.94], [2.07, 7.14, 27.01], [5.16, 5.59, 26.97], [6.07, 2.28, 39.55], [4.98, 0.91, 39.04], [1.65, 2.29, 39.03], [3.69, 2.28, 38.65], [5.29, 0.91, 37.24], [4.08, 2.29, 36.77], [0.92, 0.91, 36.73], [2.89, 0.91, 36.26], [4.53, 2.29, 34.93], [3.33, 0.91, 34.42], [0.16, 2.29, 34.42], [2.13, 2.29, 33.91], [3.76, 0.91, 32.58], [2.57, 2.29, 32.06], [5.73, 0.92, 32.1], [1.36, 0.92, 31.6], [2.97, 2.28, 30.19], [1.68, 0.9, 29.79], [5.01, 2.28, 29.8], [0.58, 2.28, 29.32], [6.07, 5.03, 39.55], [4.98, 3.66, 39.04], [1.65, 5.04, 39.03], [3.69, 5.03, 38.65], [5.29, 3.66, 37.24], [4.08, 5.04, 36.77], [0.92, 3.66, 36.73], [2.89, 3.66, 36.26], [4.53, 5.04, 34.93], [3.33, 3.66, 34.42], [0.16, 5.03, 34.42], [2.13, 5.04, 33.91], [3.77, 3.66, 32.57], [2.57, 5.03, 32.06], [5.73, 3.66, 32.09], [1.37, 3.66, 31.58], [2.97, 5.04, 30.18], [1.7, 3.66, 29.77], [5.01, 5.04, 29.8], [0.58, 5.03, 29.32], [6.07, 7.78, 39.55], [4.98, 6.41, 39.04], [1.65, 7.78, 39.03], [3.69, 7.78, 38.65], [5.29, 6.41, 37.24], [4.08, 7.78, 36.77], [0.92, 6.41, 36.73], [2.89, 6.41, 36.26], [4.53, 7.78, 34.93], [3.33, 6.41, 34.42], [0.16, 7.78, 34.42], [2.13, 7.78, 33.92], [3.76, 6.41, 32.58], [2.56, 7.78, 32.08], [5.73, 6.41, 32.11], [1.36, 6.4, 31.6], [2.95, 7.79, 30.2], [1.68, 6.42, 29.79], [4.97, 7.79, 29.84], [0.53, 7.79, 29.37], [6.07, 10.53, 39.55], [4.98, 9.16, 39.04], [1.65, 10.53, 39.03], [3.69, 10.53, 38.65], [5.29, 9.16, 37.24], [4.08, 10.53, 36.77], [0.92, 9.16, 36.73], [2.89, 9.16, 36.26], [4.53, 10.53, 34.93], [3.33, 9.16, 34.42], [0.16, 10.53, 34.42], [2.13, 10.54, 33.92], [3.76, 9.16, 32.58], [2.56, 10.53, 32.08], [5.72, 9.16, 32.13], [1.35, 9.16, 31.64], [2.95, 10.52, 30.2], [1.65, 9.16, 29.84], [4.97, 10.52, 29.84], [0.53, 10.52, 29.37]], "relaxed_positions_A": [[4.08, 3.67, 6.53], [4.31, 0.13, 6.53], [1.13, 1.7, 6.53], [3.17, 1.83, 7.95], [6.34, 0.0, 7.95], [2.26, 3.66, 9.36], [5.21, 1.71, 9.36], [2.04, 0.13, 9.36], [0.92, 1.83, 12.43], [4.3, 3.78, 12.43], [1.13, 5.38, 12.43], [3.17, 5.5, 13.85], [6.35, 3.67, 13.85], [5.43, 1.83, 15.26], [5.22, 5.38, 15.26], [2.05, 3.79, 15.26], [4.09, 0.0, 18.3], [1.13, 1.95, 18.3], [4.3, 3.54, 18.3], [6.35, 3.67, 19.71], [3.17, 1.83, 19.72], [5.43, 5.5, 21.13], [2.05, 3.55, 21.13], [5.22, 1.95, 21.13], [4.11, 3.66, 24.07], [4.35, 0.11, 24.1], [1.14, 1.7, 24.13], [3.22, 1.83, 25.48], [6.37, 10.99, 25.56], [2.34, 3.66, 26.97], [5.23, 1.73, 26.91], [2.12, 0.16, 26.96], [0.91, 9.16, 6.53], [1.13, 5.63, 6.53], [4.31, 7.2, 6.53], [6.34, 7.33, 7.95], [3.17, 5.5, 7.95], [5.43, 9.16, 9.36], [2.04, 7.21, 9.36], [5.22, 5.63, 9.36], [4.09, 7.33, 12.43], [1.13, 9.28, 12.43], [4.3, 10.88, 12.43], [0.0, 11.0, 13.85], [3.17, 9.16, 13.85], [2.25, 7.33, 15.26], [2.05, 10.88, 15.26], [5.22, 9.28, 15.26], [0.92, 5.5, 18.3], [4.3, 7.45, 18.3], [1.13, 9.04, 18.3], [3.17, 9.16, 19.71], [6.35, 7.33, 19.72], [2.25, 10.99, 21.13], [5.22, 9.04, 21.13], [2.05, 7.45, 21.13], [0.99, 9.16, 24.18], [1.14, 5.61, 24.13], [4.34, 7.21, 24.1], [6.36, 7.32, 25.56], [3.21, 5.49, 25.48], [5.37, 9.16, 26.89], [2.12, 7.16, 26.96], [5.23, 5.59, 26.91], [6.03, 2.28, 39.58], [4.94, 0.91, 39.07], [1.61, 2.28, 39.06], [3.65, 2.28, 38.68], [5.25, 0.91, 37.27], [4.05, 2.28, 36.8], [0.88, 0.91, 36.76], [2.85, 0.91, 36.29], [4.49, 2.28, 34.96], [3.29, 0.91, 34.45], [0.12, 2.28, 34.45], [2.09, 2.29, 33.95], [3.74, 0.91, 32.61], [2.54, 2.29, 32.09], [5.7, 0.92, 32.13], [1.33, 0.91, 31.63], [2.96, 2.28, 30.23], [1.66, 0.91, 29.83], [4.99, 2.28, 29.84], [0.57, 2.29, 29.34], [6.03, 5.03, 39.58], [4.94, 3.66, 39.07], [1.61, 5.03, 39.06], [3.65, 5.03, 38.68], [5.25, 3.66, 37.27], [4.05, 5.03, 36.8], [0.88, 3.66, 36.76], [2.85, 3.66, 36.29], [4.49, 5.03, 34.96], [3.29, 3.66, 34.45], [0.12, 5.03, 34.45], [2.09, 5.03, 33.95], [3.74, 3.66, 32.6], [2.54, 5.03, 32.09], [5.7, 3.66, 32.12], [1.33, 3.66, 31.62], [2.96, 5.04, 30.23], [1.69, 3.66, 29.81], [4.99, 5.04, 29.84], [0.57, 5.03, 29.34], [6.03, 7.78, 39.58], [4.94, 6.4, 39.07], [1.61, 7.78, 39.06], [3.65, 7.78, 38.68], [5.25, 6.41, 37.27], [4.05, 7.78, 36.8], [0.88, 6.41, 36.76], [2.85, 6.41, 36.29], [4.49, 7.78, 34.96], [3.29, 6.41, 34.45], [0.12, 7.78, 34.45], [2.09, 7.78, 33.95], [3.74, 6.41, 32.61], [2.53, 7.78, 32.11], [5.7, 6.4, 32.13], [1.33, 6.41, 31.63], [2.93, 7.79, 30.25], [1.66, 6.41, 29.83], [4.96, 7.79, 29.87], [0.53, 7.79, 29.38], [6.03, 10.53, 39.58], [4.94, 9.15, 39.07], [1.61, 10.53, 39.06], [3.65, 10.53, 38.68], [5.25, 9.16, 37.27], [4.05, 10.53, 36.8], [0.88, 9.16, 36.76], [2.85, 9.16, 36.29], [4.49, 10.53, 34.96], [3.29, 9.16, 34.45], [0.12, 10.53, 34.45], [2.09, 10.53, 33.95], [3.73, 9.16, 32.61], [2.53, 10.53, 32.11], [5.7, 9.16, 32.15], [1.32, 9.16, 31.66], [2.93, 10.53, 30.25], [1.64, 9.16, 29.86], [4.96, 10.53, 29.87], [0.53, 10.53, 29.38]], "largest_force_eV_per_A": 0.019}, "notes_on_the_results": {"known_limit": "Against measurements of liquid metals on crystals with a gap, this method's works of separation did worse than predicting no change. They are those of ideal, clean faces, and can be many times the measured ones, above all on diamond, SiC and nitrides. Our DFT code often warns that a k-mesh, which is shifted off Γ, lacks the crystal's symmetry. For 107 bulk crystals with that warning, the HSE06 gaps were within 0.1 eV of VASP's. Its effect on the slabs is untested. "}, "run_times": ["structure search with the learned potential PET-MAD and D3 (144 atoms): 319 s on 16 vCPUs (AMD EPYC).", "r²SCAN+rVV10 potentials and edges of a bulk crystal in our DFT code (8 atoms): 7 s on 16 vCPUs (AMD EPYC).", "HSE06 band edges of a bulk crystal in our DFT code (8 atoms): 12 s on 16 vCPUs (AMD EPYC).", "r²SCAN+rVV10 relaxation of a slab in our DFT code, 3 runs (64 to 144 atoms): 32 to 516 s each on 16 vCPUs (AMD EPYC, Intel Xeon).", "r²SCAN+rVV10 single point of a slab in our DFT code (144 atoms): 268 s on 60 vCPUs (Intel Xeon).", "r²SCAN+rVV10 single point of a slab in our DFT code, 2 runs (64 to 80 atoms): 88 to 160 s each on 16 vCPUs (Intel Xeon)."]}